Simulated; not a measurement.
{"formula": "Ba10N5ICl4", "space_group": "R-3m", "property": "effective masses", "method": {"name": "r²SCAN+rVV10 without spin–orbit coupling or phonons, as the bare bands' conductivity masses, averaged over each edge's carriers at 300 K", "program": "The DFT code and BoltzTraP2 26.3.1", "known_error": "In our tests against HSE06 with spin–orbit coupling, r²SCAN's mean masses were 8% off for the electrons of 12 semiconductors and 13% off for the holes of nine, which were mostly too light."}, "notes": ["A carrier's mass is the harmonic mean over directions.", "The distance to the next band is the least at one k-point, among the states within 0.1 eV of the edge.", "Spin–orbit coupling on its heavy atoms can change the masses markedly.", "Coordinates of k are in the reciprocal axes of the conventional cell.", "The remaining notes are on the crystal's structure and ground state.", "The gap in r²SCAN+rVV10 is typically 20 to 30% too narrow, by our tests."], "caution": "Some of these results are doubtful; see the notes after them.", "structure": {"cell": {"a": 4.097, "c": 115.808}, "sites": [["Ba", "6c", 0, 0, 0.0526], ["Ba", "6c", 0, 0, 0.1431], ["Ba", "6c", 0, 0, 0.2554], ["Ba", "6c", 0, 0, 0.346], ["Ba", "6c", 0, 0, 0.4511], ["N", "3a", 0, 0, 0], ["N", "6c", 0, 0, 0.2029], ["N", "6c", 0, 0, 0.3986], ["I", "3b", 0, 0, 0.5], ["Cl", "6c", 0, 0, 0.0978], ["Cl", "6c", 0, 0, 0.3007]], "relaxed_in": "r²SCAN+rVV10", "starting_structure": "a guess, made by putting other elements into another crystal's structure, and relaxing or resizing it with learned potentials"}, "values": {"electron_mass_mₑ": 0.75, "electron_masses_by_direction_mₑ": {"in the ab plane": 0.57, "along c": 1.9}, "electron_density_of_states_mass_mₑ": 1.4, "effective_density_of_conduction_states_at_300_K_per_cm3": 4.1e+19, "conduction_bottom_at": "zone-boundary point k = (0, 0.5, 1)", "distance_to_the_next_conduction_band_eV": 0.04, "hole_mass_mₑ": 2.5, "hole_masses_by_direction_mₑ": {"in the ab plane": 2.0, "along c": 4.9}, "hole_density_of_states_mass_mₑ": 5.2, "effective_density_of_valence_states_at_300_K_per_cm3": 3e+20, "valence_top_at": "zone-boundary point k = (0, 0.5, 1)", "distance_to_the_next_valence_band_eV": 0.0}, "ground_state": {"method": "r²SCAN+rVV10", "program": "dft", "energy_above_hull_meV_per_atom": 1, "magnetic_order": "none"}, "notes_on_the_results": {"notes": ["A check of the slopes at some points suggests that the interpolation makes the holes about 9% too heavy."]}, "run_times": {"this_property": ["r²SCAN+rVV10 single point with band energies, 6 runs (20 atoms, 49 k-points): from 10 s (bands at 14 k-points) to 98 s (bands at 320 k-points) on 16 vCPUs (Intel Xeon), summing to 5.2 min.", "BoltzTraP2, band interpolation and Boltzmann transport (20 atoms, 19 bands, 232 irreducible k-points): 9 s on 4 vCPUs (AMD EPYC).", "Together these used 83 vCPU-minutes."]}}